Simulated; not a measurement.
{"reaction": "GaF3 + CH3SH → Ga(CH3S)F2 + HF", "what": "Protolysis in the gas: the CH3S of CH3SH takes the place of F on Ga, and that leaves with its H.", "about": "One reaction of two uncharged molecules in the gas. The first is a precursor for atomic layer or chemical vapour deposition, a fragment of one or the product of its earlier exchanges, and the other a co-reactant, etchant, by-product or radical that it may meet. Such reactions run where doses overlap, and are only analogues of those on a surface. The reaction was listed by rule, so the same pair may react faster in another way, and its molecules may never have been made. Each is taken as a monomer, though some, such as BH3 and many of Al's, dimerise. Formulas show which atoms are joined, and no multiple bonds.", "method": {"program": "PySCF 2.15.1, in Gaussian basis sets with density fitting. Elements beyond Kr have scalar-relativistic core potentials, and lighter ones no relativity.", "search": "The learned potential OrbMol-v2 searched each molecule's shapes, conformers and spins. It sought the path from random guesses with the bonds half made, and by drawing the free molecules together, and followed each saddle down on both sides. Isomers of one complex are taken to interconvert freely.", "structures": "The lowest few forms of each molecule and the lowest path's saddles were relaxed in ωB97X-D3(BJ), in def2-TZVP with def2-SVP on C and H. So were that path's intermediates, and the reactants' complex and the deepest one where the potential binds them by over 34 kJ/mol, in one whole spin. That functional also gave the harmonic vibrations (by finite differences), the dipoles, the Mayer bond orders and the Hirshfeld charges, whose free atoms are spherical, spin-restricted Hartree–Fock ones.", "energies": "Single points on those structures in def2-TZVPD, with no counterpoise correction. ωB97M-V is the main method, and each molecule has the spin that is lowest in it. Open shells are unrestricted, and so is a singlet saddle, pair's complex or molecule with a partly filled d shell, where ωB97X-D3(BJ) finds that lower. Those states were tested for stability only in that functional, from which the others start. The d⁰ molecules of Cr, Ru and Os were tested too, unless a doubt says otherwise, but are taken as open shells only where all four functionals prefer that by 8 kJ/mol or more, since exact exchange favours it. Other singlet molecules are restricted and untested. r²SCAN has no exact exchange, and usually puts barriers too low. Spin–orbit coupling is left out, but for the levels of free O, OH and halogen atoms, which are from separate first-order PBE0 runs in our DFT code.", "CCSD(T)": "On restricted Hartree–Fock orbitals with a frozen core, in def2-TZVPP, plus MP2's change on going to def2-QZVPP. It isn't extrapolated to a complete basis. Transition metals' outer s and p shells, and the d shells of Ga to Br and In to I, are correlated in these valence bases with no counterpoise correction, which overbinds their saddles and complexes (by up to 26 kJ/mol, or 39%, in a few tests in MP2).", "thermal_terms": "Ideal gases at 1 bar, of rigid rotors with unscaled harmonic vibrations, each in one conformer. The entropy of modes under about 100 cm⁻¹ is damped by Grimme's formula. All the methods share these terms.", "rates": "Transition-state theory from the free reactants over each saddle, with Eckart's tunnelling. That is in series with their meeting, as hard spheres 5 Å across, and with the products' parting, by detailed balance with such a meeting (or for a single product, with its falling apart at kT/h). They're forward rates, in the limit of high pressure, with any complex in a steady state. An error of 10 kJ/mol changes one eightfold at 300 °C. The shared entropies' error can be tenfold too, and isn't in the spread."}, "known_errors": ["Against measurements on small molecules, ωB97M-V missed three of our five marks. Its reaction enthalpies are off by 7 kJ/mol on average (8%) in 27 cases with no transition metal, which passed, and by 20 (24%) in 14 with one, which missed. Its 16 rates of abstraction are off threefold on average, which passed. Its 12 other rates are off twentyfold, and their changes between like cases by 106%, which missed. The worst are its only two of transition metals: Ti(NMe2)4 with NH3 is ten million times too slow, for no known reason, and Fe(CO)4 with H2, which changes spin, 20,000 times too fast. Its 20 activation energies are off by 7 kJ/mol (42%), which missed. In that order CCSD(T), which lacks that Ti case, is off by 6%, 16%, elevenfold, eightfold and 21%. Four more cases have no calculated rate. Nearly all the rates are of silanes and germanes, and none is of Mo, W, Ru, Rh or Ir, nor of an exchange between centres, a silylation, an addition to an oxo or a transfer of O.", "In 47 random cases with a rate, most of them small, a separate search from other random starts gave one over ten times higher in 1 (2%), by 300,000 times, and over ten times lower in 2.", "DFT refines only the potential's lowest saddle for a stage, unless that fails. "], "molecules": {"GaF3": {"spin": "singlet", "reacting_bonds": ["Ga–F 1.73 Å, order 1.06"], "charges_e": ["Ga +0.83"], "dipole_D": 0.02, "symmetry_number": 6}, "CH3SH": {"spin": "singlet", "reacting_bonds": ["H–S 1.34 Å, order 0.98"], "dipole_D": 1.59, "symmetry_number": 1}, "Ga(CH3S)F2": {"spin": "singlet", "reacting_bonds": ["Ga–S 2.15 Å, order 1.26"], "charges_e": ["Ga +0.64"], "dipole_D": 3.05, "symmetry_number": 1}, "HF": {"spin": "singlet", "reacting_bonds": ["H–F 0.93 Å, order 0.97"], "dipole_D": 1.9, "symmetry_number": 1}}, "reaction_enthalpy_at_298_K_kJ_mol": {"ωB97M-V": -16.6, "PW6B95-D3(BJ)": -19.2, "PBE0-D3(BJ)": -23.9, "r²SCAN-D4": -17.4, "CCSD(T)": -19.0, "range": "7.3 kJ/mol, 38% of their mean size", "signs": "agree"}, "of_which_zero_point_kJ_mol": 0.7, "reaction_entropy_at_298_K_J_mol_K": -6.4, "ωB97M-V_reaction_free_energy_at_1_bar_kJ_mol": {"100 °C": -13.6, "200 °C": -12.2, "300 °C": -10.9, "400 °C": -9.5}, "paths": [{"whole_spin": "singlet", "tries": 192, "path": "The lowest found. A lower one may exist.", "stages": [{"saddle_between": "the reactants' complex and the products' complex, by descents in DFT", "imaginary_mode_cm-1": "813i", "enthalpy_over_the_free_reactants_at_298_K_kJ_mol": {"ωB97M-V": -42.9, "PW6B95-D3(BJ)": -43.5, "PBE0-D3(BJ)": -55.8, "r²SCAN-D4": -63.0, "CCSD(T)": -39.5, "range": "23.5 kJ/mol, 48% of their mean size", "signs": "agree"}, "of_which_zero_point_kJ_mol": -1.1, "entropy_at_298_K_J_mol_K": -153.3, "parting": ["Ga–F 1.96 Å, order 0.52", "H–S 1.64 Å, order 0.51"], "forming": ["Ga–S 2.28 Å, order 0.83", "H–F 1.18 Å, order 0.42"], "charge_on_the_first_reactants_atoms_e": -0.2, "structure_Å": "Ga 0.00 0.00 0.00; F 1.65 -0.76 0.74; F -0.15 -0.50 -1.66; F -0.05 1.70 0.41; C -0.95 -0.13 2.98; H -0.16 0.63 2.92; H -0.88 -0.66 3.94; H -1.93 0.35 2.89; S -0.78 -1.37 1.65; H 0.84 -1.29 1.42"}], "lowest_complexes_found": [{"what": "the reactants' complex", "enthalpy_over_the_free_reactants_at_298_K_kJ_mol": {"ωB97M-V": -106.8, "PW6B95-D3(BJ)": -105.9, "PBE0-D3(BJ)": -110.4, "r²SCAN-D4": -116.1, "range": "10.2 kJ/mol, 9% of their mean size", "signs": "agree"}, "entropy_at_298_K_J_mol_K": -141.0, "parting": ["Ga–F 1.77 Å, order 0.94", "H–S 1.34 Å, order 0.95"], "forming": ["Ga–S 2.41 Å, order 0.54", "H–F 3.05 Å, order 0.00"], "charge_on_the_first_reactants_atoms_e": -0.39}]}], "rates": {"°C": [100, 200, 300, 400], "log10_rate_constant_cm3_per_molecule_and_s": {"ωB97M-V": [-9.5, -9.8, -10.3, -10.8], "PW6B95-D3(BJ)": [-9.5, -9.8, -10.3, -10.7], "PBE0-D3(BJ)": [-9.4, -9.4, -9.5, -9.9], "r²SCAN-D4": [-9.4, -9.4, -9.4, -9.6], "CCSD(T)": [-9.6, -10.1, -10.6, -11.0], "range": [0.2, 0.7, 1.2, 1.4]}, "ωB97M-V_log10_chance_per_collision": [0.0, -0.4, -1.0, -1.5], "ωB97M-V_limited_at_300_°C_by": "a saddle", "ωB97M-V_tunnelling_factor_at_the_highest_saddle": [1.0, 1.0, 1.0, 1.0]}, "doubts": ["Some of these results are doubtful; see the notes after them."], "notes_on_the_results": {"doubts": ["Its highest saddle lies below the free reactants in electronic energy, where transition-state theory overstates the rate. No barrier was sought on the way into the complex before it."]}, "run_times": ["search over shapes, conformers and spins, with the learned potential OrbMol-v2, 4 runs (2 to 8 atoms): 12 to 24 s each on 4 vCPUs (AMD EPYC, Intel Xeon).", "ωB97X-D3(BJ) relaxations and vibrations, and single points in four functionals, in PySCF, 3 runs (2 to 6 atoms): 10 to 86 s each on 4 vCPUs (AMD EPYC, Intel Xeon).", "ωB97X-D3(BJ) relaxations and vibrations, and single points in four functionals, in PySCF (8 atoms): 169 s on 8 vCPUs (Intel Xeon).", "search for a reaction's path, with the learned potential OrbMol-v2, 2 runs (10 atoms): 190 to 302 s each on 16 vCPUs (AMD EPYC).", "ωB97X-D3(BJ) saddle search and vibrations, and single points in four functionals, in PySCF (10 atoms): 677 s on 8 vCPUs (AMD EPYC).", "ωB97X-D3(BJ) relaxation of a complex, its vibrations, and single points in four functionals, in PySCF (10 atoms): 310 s on 8 vCPUs (Intel Xeon).", "CCSD(T) in a triple-zeta basis, and MP2 in that and a quadruple-zeta one, in PySCF (10 atoms): 1,000 s on 16 vCPUs (AMD EPYC).", "CCSD(T) in a triple-zeta basis, and MP2 in that and a quadruple-zeta one, in PySCF, 3 runs (2 to 6 atoms): 4 to 91 s each on 4 vCPUs (AMD EPYC, Intel Xeon).", "CCSD(T) in a triple-zeta basis, and MP2 in that and a quadruple-zeta one, in PySCF (8 atoms): 528 s on 8 vCPUs (Intel Xeon)."]}